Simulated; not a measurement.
{"formula": "FrNa2NbSe4", "space_group": "I-42m", "property": "effective masses", "method": {"name": "r²SCAN+rVV10 without spin–orbit coupling or phonons, as the bare bands' conductivity masses, averaged over each edge's carriers at 300 K", "program": "The DFT code and BoltzTraP2 26.3.1", "known_error": "In our tests against HSE06 with spin–orbit coupling, r²SCAN's mean masses were 8% off for the electrons of 12 semiconductors and 13% off for the holes of nine, which were mostly too light."}, "notes": ["A carrier's mass is the harmonic mean over directions.", "The distance to the next band is the least at one k-point, among the states within 0.1 eV of the edge.", "Spin–orbit coupling on its heavy atoms can change the masses markedly.", "Coordinates of k are in the reciprocal axes of the conventional cell.", "The remaining notes are on the crystal's structure and ground state.", "Nearly all the compounds of Fr from which the hull is built are copies of like elements' compounds, so a missing competing phase is likelier than usual.", "The gap in r²SCAN+rVV10 is typically 20 to 30% too narrow, by our tests."], "structure": {"cell": {"a": 7.569, "c": 9.253}, "sites": [["Fr", "2a", 0, 0, 0], ["Na", "4d", 0, 0.5, 0.25], ["Nb", "2b", 0, 0, 0.5], ["Se", "8i", 0.1836, 0.1836, 0.35]], "relaxed_in": "r²SCAN+rVV10", "starting_structure": "a guess, made by putting other elements into another crystal's structure, with its cell estimated from like compounds, by learned potentials and a fit to DFT's volumes"}, "values": {"electron_mass_mₑ": 1.1, "electron_masses_by_direction_mₑ": {"in the ab plane": 1.2, "along c": 0.85}, "electron_density_of_states_mass_mₑ": 1.0, "effective_density_of_conduction_states_at_300_K_per_cm3": 2.7e+19, "conduction_bottom_at": "zone-boundary point k = (0, 0, 1)", "distance_to_the_next_conduction_band_eV": 0.18, "hole_mass_mₑ": 2.1, "hole_masses_by_direction_mₑ": {"in the ab plane": 2.0, "along c": 2.5}, "hole_density_of_states_mass_mₑ": 5.8, "effective_density_of_valence_states_at_300_K_per_cm3": 3.5e+20, "valence_top_at": "zone-boundary point k = (0, 0, 1)", "distance_to_the_next_valence_band_eV": 0.0}, "ground_state": {"method": "r²SCAN+rVV10", "program": "dft", "energy_above_hull_meV_per_atom": 34, "magnetic_order": "none"}, "notes_on_the_results": {"notes": ["Three bands meet at the valence top, to within 5 meV."]}, "run_times": {"this_property": ["r²SCAN+rVV10 single point with band energies, 3 runs (8 atoms, 45 k-points): from 16 s (bands at 1 k-point) to 31 s (bands at 48 k-points) on 4 vCPUs (AMD EPYC), summing to 75 s.", "r²SCAN+rVV10 single point with band energies, 4 runs (8 atoms, 45 k-points): from 24 s (bands at 150 k-points) to 34 s (bands at 320 k-points) on 16 vCPUs (AMD EPYC), summing to 2.0 min.", "BoltzTraP2, band interpolation and Boltzmann transport (8 atoms, 5 bands, 459 irreducible k-points): 9 s on 4 vCPUs (AMD EPYC).", "Together these used 38 vCPU-minutes."]}}